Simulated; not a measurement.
{"material": "amorphous Ge₃₁Si₁₆Ga₅Te₄₈", "family": "chalcogenide glasses", "design": {"Ge": 31, "As": 0, "Sb": 0, "Si": 16, "Ga": 5, "chalcogens": {"Te": 100}}, "nominal_atomic_percent": {"Ge": 31, "Si": 16, "Ga": 5, "Te": 48.0}, "method": "One small cell of this glass, which a learned potential quenched from the melt. r²SCAN-D3 in the DFT code relaxed the atoms without spin, in a cell whose volume the potential had set, and HSE06 was run on the result. A gap lies between a cell's highest filled and lowest empty levels at Γ. The gap without tail states leaves about four orbitals per hundred atoms out of each band. The formation energy is from the elements' crystals, with no correction. The quench is many orders of magnitude faster than any real melt's, and the glass has no hydrogen or pores, so a deposited film may be denser or lighter. This composition may crystallise or unmix when it is really melted. In tests r²SCAN-D3 lowered the potential's resting cells by 20 to 75 meV/atom, so the potential's structures are approximate.", "check_against_measurements": "None of these values has been checked against measurements.", "atoms_in_the_cell": {"Ga": 4, "Ge": 25, "Si": 13, "Te": 39}, "shows_crystalline_order": false, "formation_energy_ev_per_atom": 0.046, "r2scan_gap_ev": 0.414, "r2scan_gap_without_tail_states_ev": 1.19, "hse06_gap_ev": 0.617, "hse06_gap_without_tail_states_ev": 1.515, "relaxation": {"converged": true, "steps": 24, "energy_change_ev": -2.209, "largest_force_left_ev_per_angstrom": 0.049}, "structure_from_the_learned_potential": {"cubic_cell_side_angstrom": 13.646, "positions_angstrom": {"Ga": [[0.553, 0.583, 7.419], [10.029, 4.049, 6.49], [7.103, 3.859, 8.242], [10.615, 3.416, 0.083]], "Ge": [[13.551, 9.495, 10.169], [1.115, 3.667, 10.483], [6.37, 0.108, 9.299], [5.381, 3.33, 6.59], [2.905, 12.312, 1.851], [0.319, 6.369, 13.01], [12.927, 5.609, 9.775], [7.053, 8.681, 13.045], [11.213, 7.473, 13.277], [7.708, 10.17, 9.296], [8.607, 10.344, 12.018], [8.992, 5.896, 10.848], [10.113, 0.714, 5.776], [10.634, 10.349, 2.792], [3.501, 3.315, 9.773], [5.936, 4.069, 4.318], [8.477, 12.375, 8.244], [5.625, 6.843, 6.937], [3.114, 3.862, 7.422], [1.628, 10.74, 11.627], [4.074, 0.951, 10.223], [0.431, 9.24, 7.512], [2.286, 2.895, 4.029], [2.207, 12.878, 10.193], [1.898, 5.88, 6.585]], "Si": [[2.254, 1.913, 6.305], [0.295, 10.015, 5.096], [3.26, 9.289, 12.748], [9.29, 1.061, 1.672], [12.099, 13.308, 6.662], [7.685, 12.383, 12.903], [8.635, 9.853, 5.744], [4.354, 10.837, 0.454], [10.068, 1.913, 3.702], [5.397, 12.222, 12.561], [10.9, 11.807, 8.079], [1.086, 9.556, 2.011], [12.17, 2.939, 3.449]], "Te": [[0.509, 1.635, 2.586], [0.169, 1.155, 10.039], [5.532, 6.616, 4.252], [11.146, 7.743, 10.574], [8.714, 4.043, 4.157], [4.595, 0.796, 6.44], [7.939, 12.594, 1.805], [10.681, 3.806, 11.139], [11.366, 0.839, 0.291], [1.933, 11.921, 7.732], [2.612, 10.33, 3.915], [3.007, 8.147, 7.19], [4.32, 0.846, 12.851], [8.878, 8.466, 3.669], [11.808, 4.912, 1.904], [8.541, 6.595, 13.628], [10.797, 10.125, 0.002], [0.616, 11.542, 0.436], [8.24, 12.4, 5.489], [2.315, 7.623, 0.887], [12.577, 3.417, 5.927], [11.845, 11.744, 10.377], [6.389, 9.5, 6.879], [1.463, 7.033, 10.614], [4.524, 2.684, 2.629], [12.774, 8.495, 3.295], [13.05, 6.58, 7.202], [8.698, 5.977, 7.751], [1.195, 3.835, 13.07], [5.305, 11.324, 10.134], [9.153, 1.999, 7.965], [5.003, 7.899, 11.559], [10.709, 9.44, 7.152], [8.03, 2.965, 0.655], [8.277, 0.528, 11.241], [12.745, 12.188, 4.499], [5.879, 4.241, 10.521], [6.043, 9.479, 1.706], [1.756, 5.483, 3.995]]}}, "structure_relaxed_by_dft": {"cubic_cell_side_angstrom": 13.646, "positions_angstrom": {"Ga": [[0.399, 0.776, 7.649], [9.751, 4.215, 6.141], [7.261, 3.668, 8.264], [10.336, 3.297, 13.498]], "Ge": [[13.513, 9.553, 10.069], [1.309, 3.929, 10.534], [6.728, 13.618, 9.254], [5.339, 3.311, 6.782], [2.997, 12.632, 1.377], [0.234, 6.678, 12.878], [12.884, 5.687, 9.702], [6.875, 8.411, 13.397], [11.235, 7.122, 12.918], [7.941, 9.677, 9.701], [8.43, 9.951, 12.217], [8.164, 5.964, 11.209], [10.069, 0.631, 5.714], [10.59, 10.572, 2.51], [3.752, 3.405, 10.088], [5.783, 3.847, 4.476], [8.721, 12.022, 9.009], [6.048, 6.9, 6.798], [3.19, 4.068, 7.753], [1.641, 10.653, 11.568], [4.277, 0.976, 9.552], [0.691, 9.491, 7.577], [2.142, 2.992, 4.294], [2.233, 13.16, 10.366], [2.092, 6.085, 6.775]], "Si": [[2.125, 2.204, 6.613], [0.282, 10.141, 5.163], [3.247, 9.217, 12.737], [9.395, 0.842, 1.547], [12.084, 13.392, 6.662], [7.791, 12.152, 12.9], [8.693, 10.046, 5.569], [4.351, 10.78, 0.426], [10.006, 1.797, 3.604], [5.506, 12.068, 12.512], [10.969, 11.9, 8.104], [1.176, 9.457, 2.079], [11.938, 3.095, 3.241]], "Te": [[0.421, 1.886, 2.644], [0.208, 1.432, 10.248], [5.987, 6.408, 4.183], [11.326, 7.924, 10.295], [8.429, 3.817, 3.847], [4.333, 0.842, 6.745], [8.14, 12.305, 1.8], [10.206, 4.186, 11.046], [11.486, 0.897, 0.166], [1.887, 12.087, 7.755], [2.622, 10.137, 4.007], [3.13, 8.404, 7.425], [3.998, 0.421, 12.855], [9.067, 8.611, 3.57], [11.318, 4.954, 1.661], [7.958, 6.142, 0.261], [10.774, 9.8, 13.51], [0.638, 11.374, 0.382], [8.113, 12.547, 5.421], [2.298, 7.538, 0.824], [12.281, 4.181, 5.475], [11.979, 11.727, 10.35], [6.422, 9.543, 6.511], [1.46, 7.074, 10.571], [4.332, 2.411, 2.892], [12.799, 8.607, 3.33], [13.227, 6.834, 7.263], [8.562, 5.973, 7.697], [0.646, 4.084, 13.063], [5.567, 11.231, 10.058], [9.505, 2.144, 7.856], [4.985, 7.807, 11.613], [10.813, 9.661, 6.919], [7.84, 2.46, 0.451], [8.728, 0.109, 11.165], [13.135, 12.456, 4.566], [6.421, 3.783, 10.735], [5.799, 9.387, 1.929], [1.96, 5.597, 4.201]]}}, "run_times": ["a learned potential's quench at 0.5 K/ps in LAMMPS, 4 melts to a run, 4 runs (400 atoms): 6,084 to 6,346 s each on 4 vCPUs (AMD EPYC).", "a learned potential's quench of 6 small cells in LAMMPS (81 atoms): 265 s on 4 vCPUs (AMD EPYC).", "r²SCAN-D3 relaxation, 6 runs (80 to 81 atoms): 143 to 323 s each on 16 vCPUs (AMD EPYC).", "r²SCAN-D3 single point, 6 runs (80 to 81 atoms): 9 to 26 s each on 16 vCPUs (AMD EPYC, Intel Xeon).", "HSE06 single point, 6 runs (80 to 81 atoms): 45 to 51 s each on 16 vCPUs (AMD EPYC, Intel Xeon)."]}